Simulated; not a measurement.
{"material": "F-43m BeTe(110) on I4/mmm Bi₂O₂Te(103)", "family": "junctions of semiconductors and insulators", "design": {"substrate": "Bi2O2Te", "film": "BeTe", "fit": 1}, "method": "One abrupt interface between two stoichiometric slabs in vacuum, at 0 K, with the film strained to the substrate. Indices are on the axes of each space group's standard setting. Each crystal was relaxed beforehand in r²SCAN+rVV10 in VASP. The learned potential PET-MAD ranked its faces and endings, and with D3 chose the arrangement, and but for magnetic metals and some other magnets set the film's thinning and inner displacements and each slab's far face, which DFT holds as they are. r²SCAN+rVV10 in our DFT code (PAW, 480 eV, dipole correction) relaxed up to 6 Å on each side of the interface, and the same atoms of each slab alone, for up to three pairs of endings. The values are those of the pair with the highest work of separation less the cost of its two cuts, which is the potential's less what the bare slabs gain in DFT. Band edges are those of the unstrained bulk crystals in HSE06, plus any spin–orbit shift, lined up by the atoms' potentials in each slab's middle, and followed to the interface along any field there. The spin–orbit shifts of Bi₂O₂Te are HSE06's own, on that build. They're how far the whole zone's edges move, against the mean potential, when the coupling is turned on. The spin–orbit shifts of BeTe are from r²SCAN in VASP.", "check_against_measurements": {"summary": "The valence offsets were compared with published measurements on 103 pairs, whatever face was measured, and the conduction offsets on 40, many of them derived from measured gaps. They were 0.91 and 0.93 eV off (root mean square). Half of the valence offsets were within 0.38 eV, but 19 missed by over 1 eV, and the worst by 3.9 eV. Sorted afterwards, those with a face that is said to be made neutral by a partly filled plane, or with a warning of a field, did no better than predicting no change, and those with a gap of over 6 eV were about 1.2 eV off. The work and the dipole are unchecked. About a fifth of the library was added after this comparison: most of its magnets, ordered alloys and semimetals, every crystal of over 24 atoms, and those with Pr, Nd or a noble gas.", "properties": {"valence offset": {"bar": "missed, with a mean error in a change of 0.92 eV, against a bar of 0.35 and 1.76 for predicting no change", "least_change_taken_as_resolved": "0.95 eV"}, "conduction offset": {"bar": "missed, with a mean error in a change of 0.70 eV, against a bar of 0.35 and 1.42 for predicting no change", "least_change_taken_as_resolved": "0.95 eV"}}}, "known_limit": "Our DFT code often warns that a k-mesh, which is shifted off Γ, lacks the crystal's symmetry. For 107 bulk crystals with that warning, the HSE06 gaps were within 0.1 eV of VASP's. Its effect on the slabs is untested.", "warnings": ["Nothing tests how far the two crystals would react in time, or whether this interface could be grown. Other faces, endings or oxygen contents can give very different values."], "caution": "Some of these results are doubtful; see the notes after them.", "substrate": {"formula": "Bi2O2Te", "space_group": "I4/mmm", "lattice_lengths_A": [3.98, 3.98, 12.696], "face": "(103)", "cells_in_the_ending": 1, "outer_planes_before_relaxing": "O, Bi₂Te at 0.7 Å, O at 1.4 Å, O at 2.9 Å", "on_the_relaxed_bare_face": "each element's outermost atom lies at a depth of 0.0 Å for O, 0.6 Å for Bi and 0.7 Å for Te", "hse06_gap_eV": 0.1, "r2scan_rvv10_gap_without_spin_orbit_coupling_eV": 0.18, "spin_orbit_coupling_included": true, "bare_ionisation_energy_eV": 4.73, "bare_electron_affinity_eV": 4.63}, "film": {"formula": "BeTe", "space_group": "F-43m", "lattice_lengths_A": [5.645, 5.645, 5.645], "face": "(110)", "cells_in_the_ending": 1, "outer_planes_before_relaxing": "BeTe, BeTe at 2.0 Å", "on_the_relaxed_bare_face": "each element's outermost atom lies at a depth of 0.0 Å for Te and 0.6 Å for Be", "note": "The lattice lengths are the unstrained crystal's, and the bare levels the strained film's.", "hse06_gap_eV": 2.38, "r2scan_rvv10_gap_without_spin_orbit_coupling_eV": 2.3, "spin_orbit_coupling_included": true, "bare_ionisation_energy_eV": 5.48, "bare_electron_affinity_eV": 3.1}, "fit": "3 cells of BeTe(110) on 2 of Bi₂O₂Te(103), with [1-10] along [010], in 69.4 Å² and 140 atoms; the film is strained by +2.9% and −0.3% in the plane and −0.7% along its normal", "values": {"valence_offset_eV": 0.13, "conduction_offset_eV": 2.41, "work_of_separation_J_per_m2": 0.87, "shortest_distance_across_A": 1.49, "interface_dipole_eV": 0.88, "alignment": "a broken gap (type III), with the lower conduction edge in Bi₂O₂Te and the higher valence edge in BeTe"}, "standard_errors": {}, "definitions": {"valence_offset_eV": "The film's valence edge less the substrate's.", "conduction_offset_eV": "The film's conduction edge less the substrate's.", "work_of_separation_J_per_m2": "The energy to part the interface into two relaxed slabs, with the film still strained.", "shortest_distance_across_A": "The shortest distance between an atom of the substrate and one of the film.", "interface_dipole_eV": "How far joining raises the film's levels against the substrate's, from where a common vacuum level puts them."}, "search": ["the learned potential PET-MAD, with D3's dispersion, relaxed 32 placings, and has a work of separation of 0.93 J/m² for this one", "Bi₂O₂Te ends, before relaxing and in one cell of its face, in O, Bi₂Te at 0.7 Å, O at 1.4 Å, O at 2.9 Å", "BeTe ends, before relaxing and in one cell of its face, in BeTe, BeTe at 2.0 Å"], "other_endings": [], "bonding": "shortest distance across 1.49 Å (Be–O, the film's atom first); contacts within 1.17 times their covalent radii and 0.7 Å of both atoms' shortest: Be–O 2.9 per nm² at 1.49–1.59 Å, Be–Te 1.4 per nm² at 2.51 Å, Te–Bi 2.9 per nm² at 3.07–3.21 Å", "structure": {"cell_A": [[3.98, 0.0, 0.0], [0.0, 17.428, 0.0], [0.0, 0.0, 56.0]], "symbols": "O Bi Te Bi O O Bi Te Bi O O Bi Te Bi O O Bi Te Bi O O Bi Te Bi O O Bi Te Bi O O Bi Te Bi O O Bi Te Bi O O Bi Te Bi O O Bi Te Bi O O Bi Te Bi O O Bi Te Bi O O Bi Te Bi O O Bi Te Bi O O Bi Te Bi O O Bi Te Bi O Be Te Be Te Be Te Be Te Be Te Be Te Be Te Be Te Be Te Be Te Be Te Be Te Be Te Be Te Be Te Be Te Be Te Be Te Be Te Be Te Be Te Be Te Be Te Be Te Be Te Be Te Be Te Be Te Be Te Be Te", "substrate_atoms": 80, "positions_from_the_learned_potential_A": [[1.98, 6.61, 7.22], [1.98, 4.42, 7.73], [3.97, 1.73, 7.84], [3.95, 7.45, 7.99], [3.97, 5.28, 8.52], [1.99, 4.04, 9.93], [1.99, 1.73, 10.38], [2.0, 7.67, 10.62], [3.98, 4.84, 10.87], [0.0, 2.67, 11.38], [1.99, 1.24, 12.8], [3.98, 7.7, 13.41], [1.99, 4.92, 13.53], [0.0, 2.14, 13.64], [1.99, 8.59, 14.25], [0.0, 7.23, 15.7], [3.98, 4.97, 16.31], [1.99, 2.19, 16.42], [1.99, 8.12, 16.54], [1.99, 5.87, 17.15], [0.0, 4.5, 18.6], [3.98, 2.24, 19.21], [0.0, 8.18, 19.32], [1.99, 5.4, 19.44], [1.99, 3.14, 20.05], [0.0, 1.78, 21.5], [1.99, 8.23, 22.11], [0.0, 5.45, 22.22], [1.99, 2.67, 22.34], [1.99, 0.41, 22.95], [1.98, 7.81, 24.43], [1.98, 5.55, 25.2], [3.95, 2.96, 25.33], [3.97, 8.73, 25.18], [3.97, 6.5, 26.08], [1.99, 5.13, 27.51], [2.26, 2.63, 28.02], [0.02, 0.2, 27.73], [0.0, 5.88, 28.32], [3.87, 3.79, 29.22], [3.97, 15.32, 7.22], [3.97, 13.13, 7.73], [1.98, 10.44, 7.84], [1.96, 16.16, 7.99], [1.98, 14.0, 8.52], [3.98, 12.75, 9.93], [0.0, 10.45, 10.38], [0.01, 16.38, 10.62], [1.99, 13.55, 10.87], [1.99, 11.38, 11.38], [0.0, 9.96, 12.8], [1.99, 16.41, 13.41], [0.0, 13.63, 13.53], [1.99, 10.85, 13.64], [0.0, 17.31, 14.25], [1.99, 15.94, 15.7], [1.99, 13.69, 16.31], [0.0, 10.91, 16.42], [0.0, 16.84, 16.54], [0.0, 14.58, 17.15], [1.99, 13.22, 18.6], [1.99, 10.96, 19.21], [1.99, 16.89, 19.32], [0.0, 14.11, 19.44], [0.0, 11.85, 20.05], [1.99, 10.49, 21.5], [3.98, 16.95, 22.11], [1.99, 14.17, 22.22], [0.0, 11.39, 22.34], [0.0, 9.13, 22.95], [0.0, 16.46, 24.35], [0.01, 14.21, 25.15], [1.95, 11.33, 25.12], [2.02, 17.3, 25.18], [2.0, 15.17, 25.8], [3.89, 13.65, 27.3], [1.49, 11.95, 28.11], [3.62, 9.76, 28.64], [2.63, 15.12, 28.43], [0.28, 15.17, 29.74], [2.0, 5.47, 48.16], [0.01, 4.34, 48.78], [0.0, 2.99, 46.74], [2.0, 7.35, 46.68], [1.99, 5.87, 44.7], [0.01, 4.42, 44.72], [0.0, 2.98, 42.74], [1.99, 7.34, 42.74], [1.99, 5.89, 40.76], [0.0, 4.43, 40.76], [0.0, 2.98, 38.78], [1.99, 7.34, 38.78], [1.99, 5.89, 36.8], [0.0, 4.43, 36.8], [3.98, 3.01, 34.77], [2.0, 7.33, 34.86], [1.97, 5.92, 32.87], [3.96, 4.52, 32.8], [3.92, 3.19, 30.67], [1.94, 7.31, 30.84], [2.0, 11.28, 48.16], [0.01, 10.15, 48.78], [0.0, 8.8, 46.74], [2.0, 13.16, 46.68], [1.99, 11.68, 44.7], [0.01, 10.23, 44.72], [0.0, 8.79, 42.74], [1.99, 13.15, 42.74], [1.99, 11.69, 40.76], [0.0, 10.24, 40.76], [0.0, 8.79, 38.78], [1.99, 13.15, 38.78], [1.99, 11.69, 36.8], [0.0, 10.24, 36.8], [0.01, 8.74, 34.87], [2.0, 13.14, 34.84], [2.03, 11.54, 32.97], [0.03, 10.15, 32.9], [3.93, 8.76, 30.9], [2.1, 12.97, 31.08], [2.0, 17.09, 48.16], [0.01, 15.96, 48.78], [0.0, 14.61, 46.74], [2.0, 1.54, 46.68], [1.99, 0.06, 44.7], [0.01, 16.04, 44.72], [0.0, 14.6, 42.74], [1.99, 1.53, 42.74], [1.99, 0.08, 40.76], [0.0, 16.05, 40.76], [0.0, 14.6, 38.78], [1.99, 1.53, 38.78], [1.99, 0.08, 36.8], [0.0, 16.05, 36.8], [0.01, 14.61, 34.83], [1.99, 1.56, 34.8], [2.0, 0.07, 32.82], [0.02, 16.08, 32.89], [0.18, 14.47, 31.03], [1.94, 1.72, 30.94]], "relaxed_positions_A": [[1.98, 6.61, 7.22], [1.98, 4.42, 7.73], [3.97, 1.73, 7.84], [3.95, 7.45, 7.99], [3.97, 5.28, 8.52], [1.99, 4.04, 9.93], [1.99, 1.73, 10.38], [2.0, 7.67, 10.62], [3.98, 4.84, 10.87], [0.0, 2.67, 11.38], [1.99, 1.24, 12.8], [3.98, 7.7, 13.41], [1.99, 4.92, 13.53], [0.0, 2.14, 13.64], [1.99, 8.59, 14.25], [0.0, 7.23, 15.7], [3.98, 4.97, 16.31], [1.99, 2.19, 16.42], [1.99, 8.12, 16.54], [1.99, 5.87, 17.15], [0.0, 4.5, 18.6], [3.98, 2.24, 19.21], [0.0, 8.18, 19.32], [1.99, 5.4, 19.44], [1.99, 3.14, 20.05], [0.0, 1.78, 21.5], [1.99, 8.23, 22.11], [0.0, 5.45, 22.22], [1.99, 2.67, 22.34], [1.99, 0.41, 22.95], [1.98, 7.83, 24.44], [1.98, 5.55, 25.22], [3.95, 2.98, 25.3], [3.97, 8.75, 25.18], [3.97, 6.52, 26.1], [1.98, 5.14, 27.52], [2.23, 2.64, 28.05], [0.02, 0.23, 27.75], [-0.0, 5.87, 28.33], [3.88, 3.78, 29.23], [3.97, 15.32, 7.22], [3.97, 13.13, 7.73], [1.98, 10.44, 7.84], [1.96, 16.16, 7.99], [1.98, 14.0, 8.52], [3.98, 12.75, 9.93], [0.0, 10.45, 10.38], [0.01, 16.38, 10.62], [1.99, 13.55, 10.87], [1.99, 11.38, 11.38], [0.0, 9.96, 12.8], [1.99, 16.41, 13.41], [0.0, 13.63, 13.53], [1.99, 10.85, 13.64], [0.0, 17.31, 14.25], [1.99, 15.94, 15.7], [1.99, 13.69, 16.31], [0.0, 10.91, 16.42], [0.0, 16.84, 16.54], [0.0, 14.58, 17.15], [1.99, 13.22, 18.6], [1.99, 10.96, 19.21], [1.99, 16.89, 19.32], [0.0, 14.11, 19.44], [0.0, 11.85, 20.05], [1.99, 10.49, 21.5], [3.98, 16.95, 22.11], [1.99, 14.17, 22.22], [0.0, 11.39, 22.34], [0.0, 9.13, 22.95], [0.0, 16.47, 24.36], [0.0, 14.22, 25.2], [1.96, 11.35, 25.1], [2.01, 17.32, 25.19], [2.0, 15.18, 25.86], [3.85, 13.62, 27.36], [1.49, 11.94, 28.1], [3.61, 9.74, 28.63], [2.62, 15.15, 28.49], [0.31, 15.2, 29.75], [2.0, 5.46, 48.19], [0.01, 4.33, 48.82], [0.01, 2.98, 46.78], [2.0, 7.34, 46.72], [2.0, 5.86, 44.74], [0.01, 4.41, 44.75], [0.01, 2.97, 42.78], [2.0, 7.33, 42.78], [2.0, 5.88, 40.8], [0.01, 4.42, 40.8], [0.01, 2.97, 38.82], [2.0, 7.33, 38.82], [2.0, 5.88, 36.84], [0.01, 4.42, 36.84], [3.98, 3.01, 34.8], [2.0, 7.33, 34.89], [1.97, 5.91, 32.9], [3.96, 4.52, 32.83], [3.94, 3.19, 30.7], [1.93, 7.29, 30.86], [2.0, 11.27, 48.19], [0.01, 10.14, 48.82], [0.01, 8.79, 46.78], [2.0, 13.15, 46.72], [2.0, 11.67, 44.74], [0.01, 10.22, 44.75], [0.01, 8.78, 42.78], [2.0, 13.14, 42.78], [2.0, 11.68, 40.8], [0.01, 10.23, 40.8], [0.01, 8.78, 38.82], [2.0, 13.14, 38.82], [2.0, 11.68, 36.84], [0.01, 10.23, 36.84], [0.01, 8.73, 34.9], [2.0, 13.12, 34.86], [2.03, 11.54, 32.99], [0.03, 10.14, 32.91], [3.92, 8.74, 30.91], [2.13, 12.96, 31.07], [2.0, 17.08, 48.19], [0.01, 15.95, 48.82], [0.01, 14.6, 46.78], [2.0, 1.53, 46.72], [2.0, 0.05, 44.74], [0.01, 16.03, 44.75], [0.01, 14.59, 42.78], [2.0, 1.52, 42.78], [2.0, 0.07, 40.8], [0.01, 16.04, 40.8], [0.01, 14.59, 38.82], [2.0, 1.52, 38.82], [2.0, 0.07, 36.84], [0.01, 16.04, 36.84], [0.01, 14.59, 34.87], [2.0, 1.55, 34.83], [2.01, 0.06, 32.87], [0.02, 16.06, 32.92], [0.21, 14.47, 31.05], [1.95, 1.7, 30.96]], "largest_force_eV_per_A": 0.066}, "notes_on_the_results": {"warnings": ["Spin–orbit coupling may close or invert Bi₂O₂Te's gap, so its edges may be out by a few tenths of an eV.", "The gap is broken only by edges that were corrected afterwards, with no charge allowed to follow.", "The joined cell has rearranged, moving an atom of O in Bi₂O₂Te by 3.8 Å, and another search could end elsewhere.", "The comparison with measurements had no search of the whole zone, and took every spin–orbit shift from r²SCAN, so it doesn't test how the edges of Bi₂O₂Te are found here."]}, "run_times": ["structure search with the learned potential PET-MAD and D3 (140 atoms): 306 s on 16 vCPUs (AMD EPYC).", "r²SCAN+rVV10 potentials and edges of a bulk crystal in our DFT code, 2 runs (2 to 5 atoms): 4 to 5 s each on 16 vCPUs (AMD EPYC, Intel Xeon).", "HSE06 band edges of a bulk crystal in our DFT code, 2 runs (2 to 5 atoms): 6 s each on 16 vCPUs (AMD EPYC, Intel Xeon).", "r²SCAN+rVV10 relaxation of a slab in our DFT code, 3 runs (60 to 140 atoms): 40 to 517 s each on 16 vCPUs (AMD EPYC).", "r²SCAN+rVV10 single point of a slab in our DFT code, 3 runs (60 to 140 atoms): 48 to 262 s each on 16 vCPUs (AMD EPYC).", "HSE06 band edges of Bi₂O₂Te, at listed points and over the zone, in our DFT code (5 atoms): 12 s on 16 vCPUs (AMD EPYC).", "HSE06 band edges of Bi₂O₂Te over the zone, without and with spin–orbit coupling, each started from r²SCAN, in our DFT code (5 atoms): 234 s on 16 vCPUs (Intel Xeon).", "HSE06 band edges of BeTe, at listed points and over the zone, in our DFT code (2 atoms): 6 s on 16 vCPUs (Intel Xeon)."]}